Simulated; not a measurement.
{"formula": "RaSrSi", "space_group": "Pnma", "property": "orbital make-up of the electronic states", "method": {"name": "r²SCAN, with Löwdin's projections of the states", "program": "our DFT code", "known_error": "In our tests on 61 crystals, our DFT code and VASP agreed within 0.05 eV on a centre and 1 point on a share nine times in ten, but another choice of orbitals often changes a share by 10 to 60% of itself, and typically moves a centre by 0.1 eV, or by 0.3 for an early metal's d and 0.7 for a metal's p."}, "notes": ["Our DFT code projects the states on free atoms' orbitals, made orthogonal by Löwdin's method, and our own script averages over energy, so counts and shares are approximate.", "A shell's centre is the mean energy of the middle 80% of its filled states, over all its element's atoms, and its marks are the means around their 10% and 90% points. Its count includes its share of the bonds, so a formally empty shell has one too.", "Energies are from the valence-band top, and states are counted down to −17 eV. A shell may have gaps between its marks, so its centre is a mean and needn't be a level. Weight in a distant band can pull a mark far out, and the centre too.", "The shares of the highest filled and the lowest empty state are means over any states that are degenerate with them. Those within 0.3 eV can differ, since a flatter band nearby can outweigh that state.", "The rest of the states lies in shells that aren't named, such as most elements' outer s, or in no orbital, as between the atoms. Most metals' empty p shells aren't projected on, so their neighbours' counts and shares take in part of that weight.", "The empty d shells of Ra and Sr are projected on for the shares, and not for the counts.", "The d shells of Ra and Sr are wide enough to take in part of the neighbours' states, so their weight in the filled states can be too high.", "The values leave out spin–orbit coupling.", "The remaining notes are on the crystal's structure and ground state.", "Nearly all the compounds of Ra from which the hull is built are copies of like elements' compounds, so a missing competing phase is likelier than usual."], "caution": "The crystal's structure or ground state is in some doubt; see the notes after the results.", "values": {"filled_shells": {"Si 3p": {"electrons_per_atom": 4.4, "centre_eV": -0.92, "lower_mark_eV": -1.9, "upper_mark_eV": -0.4}}, "shares_within_0.3_eV_of_the_valence_band_top_percent": {"Si 3p": 73, "Sr 4d": 12, "Ra 6d": 8, "the rest": 7}, "shares_within_0.3_eV_of_the_conduction_band_bottom_percent": {"Ra 6d": 54, "Sr 4d": 23, "Si 3p": 13, "the rest": 11}, "shares_of_the_highest_filled_state_percent": {"Si 3p": 87, "Sr 4d": 7, "Ra 6d": 1, "the rest": 6}, "shares_of_the_lowest_empty_state_percent": {"Ra 6d": 60, "Sr 4d": 23, "Si 3p": 5, "the rest": 12}}, "structure": {"cell": {"a": 8.862, "b": 5.316, "c": 9.661}, "sites": [["Ra", "4c", 0.0303, 0.25, 0.1744], ["Sr", "4c", 0.1424, 0.25, 0.5773], ["Si", "4c", 0.2757, 0.25, 0.8936]], "relaxed_in": "r²SCAN", "starting_structure": "a guess, made by putting other elements into another crystal's structure, with its cell estimated from like compounds, by learned potentials and a fit to DFT's volumes"}, "ground_state": {"method": "r²SCAN", "program": "our DFT code", "energy_above_hull_meV_per_atom": 0, "magnetic_order": "none"}, "notes_on_the_results": {"notes": ["The remaining notes are on the crystal's structure and ground state.", "In r²SCAN, a gap as narrow as this crystal's is often half the real one, or less."]}, "run_times": {"this_property": ["Our DFT code, r²SCAN single point with density of states, 2 runs (12 atoms, 72 k-points, 462-point k-mesh for the density of states): 63 to 66 s each on 16 vCPUs (Intel Xeon).", "Of these, the runs added for the analysis of the shells (methods run: r²SCAN) used 17 vCPU-minutes.", "Of these, the runs added for the analysis of the band edges (methods run: r²SCAN) used 18 vCPU-minutes.", "A calculation may also rest on runs that weren't added for it."]}}